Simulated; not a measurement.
{"reaction": "TiF4 + SiCl2 → Ti(SiCl2F)F3", "what": "Insertion in the gas: SiCl2 inserts into the Ti–F bond.", "about": "One reaction of two uncharged molecules in the gas. The first is a precursor for atomic layer or chemical vapour deposition, a fragment of one or the product of its earlier exchanges, and the other a co-reactant, etchant, by-product or radical that it may meet. Such reactions run where doses overlap, and are only analogues of those on a surface. The reaction was listed by rule, so the same pair may react faster in another way, and its molecules may never have been made. Each is taken as a monomer, though some, such as BH3 and many of Al's, dimerise. Formulas show which atoms are joined, and no multiple bonds.", "method": {"program": "PySCF 2.15.1, in Gaussian basis sets with density fitting. Elements beyond Kr have scalar-relativistic core potentials, and lighter ones no relativity.", "search": "The learned potential OrbMol-v2 searched each molecule's shapes, conformers and spins. It sought the path from random guesses with the bonds half made, and by drawing the free molecules together, and followed each saddle down on both sides. Isomers of one complex are taken to interconvert freely.", "structures": "The lowest few forms of each molecule and the lowest path's saddles were relaxed in ωB97X-D3(BJ), in def2-TZVP with def2-SVP on C and H. So were that path's intermediates, and the reactants' complex and the deepest one where the potential binds them by over 34 kJ/mol, in one whole spin. That functional also gave the harmonic vibrations (by finite differences), the dipoles, the Mayer bond orders and the Hirshfeld charges, whose free atoms are spherical, spin-restricted Hartree–Fock ones.", "energies": "Single points on those structures in def2-TZVPD, with no counterpoise correction. ωB97M-V is the main method, and each molecule has the spin that is lowest in it. Open shells are unrestricted, and so is a singlet saddle, pair's complex or molecule with a partly filled d shell, where ωB97X-D3(BJ) finds that lower. Those states were tested for stability only in that functional, from which the others start. The d⁰ molecules of Cr, Ru and Os were tested too, unless a doubt says otherwise, but are taken as open shells only where all four functionals prefer that by 8 kJ/mol or more, since exact exchange favours it. Other singlet molecules are restricted and untested. r²SCAN has no exact exchange, and usually puts barriers too low. Spin–orbit coupling is left out, but for the levels of free O, OH and halogen atoms, which are from separate first-order PBE0 runs in our DFT code.", "CCSD(T)": "On restricted Hartree–Fock orbitals with a frozen core, in def2-TZVPP, plus MP2's change on going to def2-QZVPP. It isn't extrapolated to a complete basis. Transition metals' outer s and p shells, and the d shells of Ga to Br and In to I, are correlated in these valence bases with no counterpoise correction, which overbinds their saddles and complexes (by up to 26 kJ/mol, or 39%, in a few tests in MP2).", "thermal_terms": "Ideal gases at 1 bar, of rigid rotors with unscaled harmonic vibrations, each in one conformer. The entropy of modes under about 100 cm⁻¹ is damped by Grimme's formula. All the methods share these terms.", "rates": "Transition-state theory from the free reactants over each saddle, with Eckart's tunnelling. That is in series with their meeting, as hard spheres 5 Å across, and with the products' parting, by detailed balance with such a meeting (or for a single product, with its falling apart at kT/h). They're forward rates, in the limit of high pressure, with any complex in a steady state. An error of 10 kJ/mol changes one eightfold at 300 °C. The shared entropies' error can be tenfold too, and isn't in the spread."}, "known_errors": ["Against measurements on small molecules, ωB97M-V missed three of our five marks. Its reaction enthalpies are off by 7 kJ/mol on average (8%) in 27 cases with no transition metal, which passed, and by 20 (24%) in 14 with one, which missed. Its 16 rates of abstraction are off threefold on average, which passed. Its 12 other rates are off twentyfold, and their changes between like cases by 106%, which missed. The worst are its only two of transition metals: Ti(NMe2)4 with NH3 is ten million times too slow, for no known reason, and Fe(CO)4 with H2, which changes spin, 20,000 times too fast. Its 20 activation energies are off by 7 kJ/mol (42%), which missed. In that order CCSD(T), which lacks that Ti case, is off by 6%, 16%, elevenfold, eightfold and 21%. Four more cases have no calculated rate. Nearly all the rates are of silanes and germanes, and none is of Mo, W, Ru, Rh or Ir, nor of an exchange between centres, a silylation, an addition to an oxo or a transfer of O.", "In 47 random cases with a rate, most of them small, a separate search from other random starts gave one over ten times higher in 1 (2%), by 300,000 times, and over ten times lower in 2.", "DFT refines only the potential's lowest saddle for a stage, unless that fails. "], "molecules": {"TiF4": {"spin": "singlet", "reacting_bonds": ["Ti–F 1.74 Å, order 0.98"], "dipole_D": 0.0, "symmetry_number": 12}, "SiCl2": {"spin": "singlet", "dipole_D": 0.89, "symmetry_number": 2}, "Ti(SiCl2F)F3": {"spin": "singlet", "reacting_bonds": ["Ti–Si 2.54 Å, order 0.93", "Si–F 1.59 Å, order 1.17"], "dipole_D": 1.15, "symmetry_number": 1}}, "the_parted_bond_in_the_product": "Ti–F 3.49 Å, order 0.03", "reaction_enthalpy_at_298_K_kJ_mol": {"ωB97M-V": -75.9, "PW6B95-D3(BJ)": -82.0, "PBE0-D3(BJ)": -90.1, "r²SCAN-D4": -87.4, "CCSD(T)": -85.0, "range": "14.2 kJ/mol, 17% of their mean size", "signs": "agree"}, "of_which_zero_point_kJ_mol": 5.6, "reaction_entropy_at_298_K_J_mol_K": -143.5, "ωB97M-V_reaction_free_energy_at_1_bar_kJ_mol": {"100 °C": -21.2, "200 °C": -5.3, "300 °C": 10.7, "400 °C": 26.7}, "paths": [{"whole_spin": "singlet", "tries": 240, "path": "The lowest found. A lower one may exist.", "stages": [{"saddle_between": "the reactants' complex and the product, by descents in DFT", "imaginary_mode_cm-1": "257i", "enthalpy_over_the_free_reactants_at_298_K_kJ_mol": {"ωB97M-V": 5.0, "PW6B95-D3(BJ)": -1.4, "PBE0-D3(BJ)": -5.1, "r²SCAN-D4": -12.1, "CCSD(T)": 0.8, "range": "17.1 kJ/mol, of values near zero", "signs": "differ"}, "of_which_zero_point_kJ_mol": 2.1, "entropy_at_298_K_J_mol_K": -153.1, "parting": ["Ti–F 1.88 Å, order 0.59"], "forming": ["Ti–Si 2.69 Å, order 0.50", "Si–F 2.16 Å, order 0.32"], "charge_on_the_first_reactants_atoms_e": -0.1, "structure_Å": "Ti 0.00 0.00 0.00; F 0.25 1.40 1.00; F -1.63 -0.61 0.08; F 0.95 -1.25 0.78; F 0.94 -0.13 -1.63; Cl 0.94 2.80 -2.90; Si -0.42 1.43 -2.25; Cl -1.15 0.55 -3.94"}], "lowest_complexes_found": [{"what": "the reactants' complex", "enthalpy_over_the_free_reactants_at_298_K_kJ_mol": {"ωB97M-V": -38.9, "PW6B95-D3(BJ)": -40.6, "PBE0-D3(BJ)": -35.5, "r²SCAN-D4": -42.4, "range": "6.9 kJ/mol, 18% of their mean size", "signs": "agree"}, "entropy_at_298_K_J_mol_K": -147.2, "parting": ["Ti–F 2.15 Å, order 0.28"], "forming": ["Ti–Si 3.29 Å, order 0.03", "Si–F 1.73 Å, order 0.74"], "other_bonds_between_the_two": ["Ti–Cl 2.32 Å, order 0.76"], "charge_on_the_first_reactants_atoms_e": -0.06}]}], "rates": {"°C": [100, 200, 300, 400], "log10_rate_constant_cm3_per_molecule_and_s": {"ωB97M-V": [-15.2, -15.0, -14.8, -14.7], "PW6B95-D3(BJ)": [-14.3, -14.3, -14.2, -14.2], "PBE0-D3(BJ)": [-13.8, -13.9, -13.9, -13.9], "r²SCAN-D4": [-12.8, -13.1, -13.3, -13.3], "CCSD(T)": [-14.6, -14.5, -14.4, -14.3], "range": [2.4, 1.9, 1.5, 1.4]}, "ωB97M-V_log10_chance_per_collision": [-5.7, -5.5, -5.4, -5.3], "ωB97M-V_limited_at_300_°C_by": "a saddle", "ωB97M-V_tunnelling_factor_at_the_highest_saddle": [1.0, 1.0, 1.0, 1.0]}, "doubts": ["A single product has to lose its energy in collisions, so at a reactor's low pressure the rate can be far lower, or the product may fall apart in another way.", "Some of these results are doubtful; see the notes after them."], "notes_on_the_results": {"doubts": ["DFT didn't confirm the potential's lowest saddle for a stage of the singlet path, so the one given is from its next, which was up to 39 kJ/mol higher."]}, "run_times": ["search over shapes, conformers and spins, with the learned potential OrbMol-v2, 3 runs (3 to 8 atoms): 10 to 27 s each on 4 vCPUs (AMD EPYC).", "ωB97X-D3(BJ) relaxations and vibrations, and single points in four functionals, in PySCF, 2 runs (5 to 8 atoms): 105 to 554 s each on 8 vCPUs (AMD EPYC).", "ωB97X-D3(BJ) relaxations and vibrations, and single points in four functionals, in PySCF (3 atoms): 74 s on 4 vCPUs (AMD EPYC).", "search for a reaction's path, with the learned potential OrbMol-v2, 2 runs (8 atoms): 134 to 141 s each on 16 vCPUs (Intel Xeon).", "ωB97X-D3(BJ) saddle search and vibrations, and single points in four functionals, in PySCF (8 atoms): 4,836 s on 8 vCPUs (Intel Xeon).", "ωB97X-D3(BJ) relaxation of a complex, its vibrations, and single points in four functionals, in PySCF (8 atoms): 653 s on 8 vCPUs (AMD EPYC).", "CCSD(T) in a triple-zeta basis, and MP2 in that and a quadruple-zeta one, in PySCF, 2 runs (8 atoms): 1,074 to 1,822 s each on 16 vCPUs (AMD EPYC, Intel Xeon).", "CCSD(T) in a triple-zeta basis, and MP2 in that and a quadruple-zeta one, in PySCF (5 atoms): 162 s on 8 vCPUs (AMD EPYC).", "CCSD(T) in a triple-zeta basis, and MP2 in that and a quadruple-zeta one, in PySCF (3 atoms): 32 s on 4 vCPUs (AMD EPYC)."]}